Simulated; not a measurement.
{"formula": "Y4S3", "space_group": "C2/m", "property": "Bader charges", "method": {"name": "r²SCAN, with Bader's analysis of the density", "program": "our DFT code", "known_error": "In our tests on over 100 crystals, our DFT code's and VASP's mean charges of an element differed by 0.01 e in the median, and by about 0.3 e at most, in perchlorates, where our DFT code's match a calculation with all the electrons."}, "notes": ["Sites are numbered by element in the order of the structure's list, and are given only where an element's atoms differ by 0.05 e or more.", "A Bader charge is not an oxidation state: in a salt it's usually smaller, and in an alloy it also counts how the atoms share the space.", "Our own script averages the atoms' charges, and gives any maximum of the density on a bond between two like atoms of a non-metal or metalloid to those atoms.", "Electrons between the atoms, as in an electride, count as an atom's unless the density has a maximum there."], "values": {"mean_charges_e": {"Y": 1.35, "S": -1.8}, "charges_of_unlike_sites_e": {"Y1": 1.24, "Y2": 1.47}, "mean_basin_volumes_Å3": {"Y": 20.5, "S": 27.1}}, "structure": {"cell": {"a": 12.848, "b": 3.863, "c": 6.693, "beta": 100.49}, "sites": [["Y", "4i", 0.1249, 0, 0.3764], ["Y", "4i", 0.3745, 0, 0.1263], ["S", "2a", 0, 0, 0], ["S", "4i", 0.252, 0, 0.7515]], "relaxed_in": "r²SCAN", "starting_structure": "a guess, made by putting other elements into another crystal's structure, and relaxing or resizing it with learned potentials"}, "ground_state": {"method": "r²SCAN", "program": "our DFT code", "energy_above_hull_meV_per_atom": 1, "magnetic_order": "none"}, "run_times": {"this_property": ["Our DFT code, r²SCAN single point with Bader charges (7 atoms, 588 k-points): 7 s on 16 vCPUs (AMD EPYC)."]}}